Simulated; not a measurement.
{"solid": "Nb3Cl7", "about": "A crystal that was tested as a rival to conductors in their atomic layer deposition. It may be unstable, or no solid at these temperatures. It was relaxed from a database's structure, with no shaking. No other forms were searched, so this needn't be the lowest or the usual one.", "method": "Plane-wave PAW DFT, with no Hubbard U or spin–orbit coupling. rev-vdW-DF2 made the structures, and the other functionals are single points on those. Each energy had a search for lower electronic states, and is extrapolated to no smearing. optB88-vdW is close kin to rev-vdW-DF2, so their agreement shows little, and RPBE has no dispersion, which leaves layered and molecular crystals strained or unbound. Every functional's thermal terms come from rev-vdW-DF2's harmonic phonons (by phonopy), at a fixed volume, with no electronic, magnetic or configurational entropy. Melting, sublimation and other changes of phase are ignored.", "lab_check": "This sort of solid hasn't been checked against measurements here.", "formation_in_eV_an_atom": {"from": "solid Nb and Cl₂ as an ideal gas at 1 bar", "static_energy": {"rev-vdW-DF2": -1.449, "r²SCAN+rVV10": -1.603, "optB88-vdW": -1.521, "RPBE": -1.195}, "agreement_on_that": "The methods agree on the sign, and range over 0.41 eV an atom, or 28% of their mean.", "enthalpy_at_298_K": {"rev-vdW-DF2": -1.434, "r²SCAN+rVV10": -1.588, "optB88-vdW": -1.506, "RPBE": -1.179}, "free_energy_at_200_°C": {"rev-vdW-DF2": -1.142, "r²SCAN+rVV10": -1.296, "optB88-vdW": -1.214, "RPBE": -0.888}, "free_energy_at_300_°C": {"rev-vdW-DF2": -1.083, "r²SCAN+rVV10": -1.237, "optB88-vdW": -1.155, "RPBE": -0.828}, "free_energy_at_400_°C": {"rev-vdW-DF2": -1.024, "r²SCAN+rVV10": -1.178, "optB88-vdW": -1.096, "RPBE": -0.769}}, "in_rev-vdW-DF2": {"space_group": "Cmce (64)", "volume_in_Å³_an_atom": 22.98, "shortest_distances_in_Å": {"Cl–Cl": 3.3, "Cl–Nb": 2.436, "Nb–Nb": 2.895}, "structure": {"cell": {"a_Å": 9.157, "b_Å": 9.157, "c_Å": 11.01, "alpha": 90.0, "beta": 90.0, "gamma": 84.732}, "fractional_positions": "Nb 0.8625 0.1375 0.9011; Nb 0.6375 0.3625 0.4011; Nb 0.3625 0.6375 0.5989; Nb 0.1375 0.8625 0.0989; Nb 0.8269 0.9546 0.1122; Nb 0.6731 0.5454 0.6122; Nb 0.5454 0.6731 0.3878; Nb 0.9546 0.8269 0.8878; Nb 0.1731 0.0454 0.8878; Nb 0.3269 0.4546 0.3878; Nb 0.4546 0.3269 0.6122; Nb 0.0454 0.1731 0.1122; Cl 0.6026 0.8974 0.2500; Cl 0.8974 0.6026 0.7500; Cl 0.3974 0.1026 0.7500; Cl 0.1026 0.3974 0.2500; Cl 0.6339 0.1157 0.0109; Cl 0.8661 0.3843 0.5109; Cl 0.3843 0.8661 0.4891; Cl 0.1157 0.6339 0.9891; Cl 0.3661 0.8843 0.9891; Cl 0.1339 0.6157 0.4891; Cl 0.6157 0.1339 0.5109; Cl 0.8843 0.3661 0.0109; Cl 0.2534 0.2534 0.0000; Cl 0.2466 0.2466 0.5000; Cl 0.7466 0.7466 0.0000; Cl 0.7534 0.7534 0.5000; Cl 0.8499 0.1501 0.2690; Cl 0.6501 0.3499 0.7690; Cl 0.3499 0.6501 0.2310; Cl 0.1501 0.8499 0.7310; Cl 0.7163 0.5331 0.2500; Cl 0.7837 0.9669 0.7500; Cl 0.9669 0.7837 0.2500; Cl 0.5331 0.7163 0.7500; Cl 0.2837 0.4669 0.7500; Cl 0.2163 0.0331 0.2500; Cl 0.0331 0.2163 0.7500; Cl 0.4669 0.2837 0.2500"}, "phonons": {"atoms_in_the_supercell": 40, "highest_in_cm⁻¹_with_no_LO–TO_splitting": 377, "zero_point_energy_in_eV_an_atom": 0.038, "entropy_at_298_K_in_J/K_a_mole_of_formula_units": 293.0}}, "Kohn–Sham_gap_in_eV_on_the_k-mesh,_which_can_miss_the_band_edges_or_a_crossing": {"rev-vdW-DF2": 0.94, "r²SCAN+rVV10": 1.04, "optB88-vdW": 0.94, "RPBE": 0.96}, "run_times": ["rev-vdW-DF2 relaxation of a crystal (40 atoms): 17 s on 16 vCPUs (AMD EPYC).", "rev-vdW-DF2 single point, with a search for lower electronic states (40 atoms): 43 s on 16 vCPUs (AMD EPYC).", "r²SCAN+rVV10 single point, with a search for lower electronic states (40 atoms): 80 s on 16 vCPUs (AMD EPYC).", "optB88-vdW single point, with a search for lower electronic states (40 atoms): 58 s on 16 vCPUs (AMD EPYC).", "RPBE single point, with a search for lower electronic states (40 atoms): 36 s on 16 vCPUs (AMD EPYC).", "rev-vdW-DF2 forces for phonopy's finite displacements, in the DFT code (40 atoms): 187 s on 16 vCPUs (AMD EPYC)."]}